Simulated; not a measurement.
{"formula": "VPd6Au5", "space_group": "Immm", "property": "Bader charges", "method": {"name": "r²SCAN, with Bader's analysis of the density", "program": "our DFT code", "known_error": "In our tests on over 100 crystals, our DFT code's and VASP's mean charges of an element differed by 0.01 e in the median, and by about 0.3 e at most, in perchlorates, where our DFT code's match a calculation with all the electrons."}, "notes": ["Sites are numbered by element in the order of the structure's list, and are given only where an element's atoms differ by 0.05 e or more.", "A Bader charge is not an oxidation state: in a salt it's usually smaller, and in an alloy it also counts how the atoms share the space.", "Our own script averages the atoms' charges, and gives any maximum of the density on a bond between two like atoms of a non-metal or metalloid to those atoms.", "Electrons between the atoms, as in an electride, count as an atom's unless the density has a maximum there.", "The values leave out spin–orbit coupling.", "The remaining notes are on the crystal's structure and ground state.", "r²SCAN can give a metal moments that are too large, or that the real one lacks, and can choose the wrong order."], "caution": "The crystal's structure or ground state is in some doubt; see the notes after the results.", "values": {"mean_charges_e": {"V": 1.34, "Pd": -0.06, "Au": -0.19}, "charges_of_unlike_sites_e": {"Pd1": -0.12, "Pd2": -0.04, "Au1": -0.11, "Au2": -0.11, "Au3": -0.31}, "mean_basin_volumes_Å3": {"V": 10.3, "Pd": 15.5, "Au": 17.5}}, "structure": {"cell": {"a": 4.052, "b": 7.758, "c": 12.126}, "sites": [["V", "2a", 0, 0, 0], ["Pd", "4h", 0, 0.2574, 0.5], ["Pd", "8l", 0, 0.2452, 0.1637], ["Au", "2d", 0.5, 0, 0.5], ["Au", "4i", 0, 0, 0.3337], ["Au", "4j", 0.5, 0, 0.1639]], "relaxed_in": "r²SCAN", "starting_structure": "a guess, made by putting other elements into another crystal's structure, and relaxing or resizing it with learned potentials"}, "ground_state": {"method": "r²SCAN", "program": "our DFT code", "energy_above_hull_meV_per_atom": 0, "magnetic_order": "antiferromagnetic", "kind_of_order_is_decided_in_this_method": false}, "notes_on_the_results": {"notes": ["The remaining notes are on the crystal's structure and ground state.", "The magnetic order is undecided, since the states that were compared may fill their orbitals differently."]}, "run_times": {"this_property": ["Our DFT code, r²SCAN single point with Bader charges, with its SCF unconverged (24 atoms, 240 k-points, spin-polarised): 7.8 min on 16 vCPUs (AMD EPYC).", "Our DFT code, r²SCAN single point with Bader charges (24 atoms, 240 k-points, spin-polarised): 11 min on 32 vCPUs (AMD EPYC).", "Together these used 7.9 vCPU-hours."]}}